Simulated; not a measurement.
{"material": "amorphous As₃₅Ge₁₅Si₇Te₄₃", "family": "chalcogenide glasses", "design": {"Ge": 15, "As": 35, "Sb": 0, "Si": 7, "Ga": 0, "chalcogens": {"Te": 100}}, "nominal_atomic_percent": {"As": 35, "Ge": 15, "Si": 7, "Te": 43.0}, "method": "One small cell of this glass, which a learned potential quenched from the melt. r²SCAN-D3 in the DFT code relaxed the atoms without spin, in a cell whose volume the potential had set, and HSE06 was run on the result. A gap lies between a cell's highest filled and lowest empty levels at Γ. The gap without tail states leaves about four orbitals per hundred atoms out of each band. The formation energy is from the elements' crystals, with no correction. The quench is many orders of magnitude faster than any real melt's, and the glass has no hydrogen or pores, so a deposited film may be denser or lighter. This composition may crystallise or unmix when it is really melted. In tests r²SCAN-D3 lowered the potential's resting cells by 20 to 75 meV/atom, so the potential's structures are approximate.", "check_against_measurements": "None of these values has been checked against measurements.", "atoms_in_the_cell": {"As": 28, "Ge": 12, "Si": 6, "Te": 34}, "shows_crystalline_order": false, "formation_energy_ev_per_atom": 0.076, "r2scan_gap_ev": 0.307, "r2scan_gap_without_tail_states_ev": 1.108, "hse06_gap_ev": 0.461, "hse06_gap_without_tail_states_ev": 1.437, "relaxation": {"converged": true, "steps": 12, "energy_change_ev": -1.87, "largest_force_left_ev_per_angstrom": 0.041}, "structure_from_the_learned_potential": {"cubic_cell_side_angstrom": 13.602, "positions_angstrom": {"As": [[6.926, 1.305, 9.422], [12.29, 6.002, 9.357], [4.453, 5.957, 8.356], [2.15, 10.966, 9.532], [8.188, 8.318, 10.626], [10.613, 0.215, 1.371], [12.349, 1.091, 7.08], [1.111, 6.52, 9.66], [3.292, 0.066, 11.932], [5.078, 10.956, 10.094], [11.035, 13.248, 3.771], [1.857, 5.316, 13.034], [7.305, 4.666, 0.758], [8.671, 12.313, 11.835], [1.84, 4.383, 10.725], [1.531, 11.906, 11.71], [5.587, 12.894, 8.631], [9.91, 7.784, 6.778], [12.961, 5.013, 13.079], [12.178, 6.894, 11.676], [4.746, 12.843, 2.142], [8.131, 13.601, 1.689], [2.144, 7.624, 1.793], [3.02, 10.375, 12.986], [2.426, 9.66, 3.243], [9.465, 8.101, 0.091], [8.122, 11.371, 0.495], [4.938, 11.875, 12.398]], "Ge": [[1.977, 3.208, 0.787], [9.797, 6.276, 12.042], [0.892, 6.225, 3.463], [7.549, 10.686, 10.255], [11.53, 8.045, 1.501], [2.735, 11.475, 1.565], [6.146, 7.319, 11.673], [8.61, 1.732, 5.811], [8.045, 7.293, 8.385], [10.58, 12.191, 9.0], [6.776, 5.979, 5.129], [8.235, 4.283, 6.42]], "Si": [[3.735, 0.356, 9.594], [2.116, 5.857, 7.582], [5.403, 2.952, 3.416], [7.71, 7.01, 1.248], [10.48, 11.445, 0.939], [3.9, 13.17, 4.344]], "Te": [[4.814, 11.275, 5.766], [1.364, 13.133, 4.65], [11.202, 2.132, 4.851], [4.584, 2.668, 9.294], [10.17, 1.275, 8.578], [11.148, 10.133, 3.007], [4.412, 1.882, 1.281], [1.446, 7.471, 5.783], [8.4, 11.125, 7.831], [13.038, 3.301, 11.039], [0.65, 13.024, 1.934], [9.717, 4.072, 13.551], [1.792, 13.188, 8.22], [5.04, 9.629, 3.5], [1.394, 3.643, 3.332], [7.947, 2.992, 3.381], [11.931, 6.004, 3.004], [0.209, 8.774, 0.363], [5.661, 8.271, 0.462], [12.115, 12.087, 6.791], [3.964, 7.717, 10.284], [11.67, 10.785, 12.455], [8.309, 7.517, 3.638], [5.793, 7.8, 6.915], [11.741, 8.49, 8.526], [0.194, 1.538, 13.329], [4.737, 1.667, 5.478], [7.182, 0.905, 12.003], [6.103, 4.728, 12.008], [4.679, 5.359, 3.649], [8.467, 12.701, 4.187], [7.923, 4.756, 8.984], [1.457, 3.581, 7.02], [10.658, 5.299, 6.262]]}}, "structure_relaxed_by_dft": {"cubic_cell_side_angstrom": 13.602, "positions_angstrom": {"As": [[6.904, 1.133, 9.1], [12.245, 5.811, 9.425], [4.367, 6.1, 8.334], [1.945, 11.199, 9.398], [8.161, 8.413, 10.627], [10.561, 0.185, 1.211], [12.255, 1.091, 6.837], [0.979, 6.537, 9.681], [3.191, 0.121, 11.953], [4.987, 11.074, 9.955], [10.775, 13.171, 3.63], [1.848, 5.158, 13.171], [7.311, 4.937, 0.985], [8.825, 12.306, 11.567], [2.075, 4.465, 10.734], [1.457, 11.95, 11.631], [5.168, 13.025, 8.537], [10.012, 7.955, 6.918], [12.966, 4.58, 13.032], [12.12, 6.528, 11.797], [4.799, 12.41, 2.461], [8.081, 13.497, 1.296], [2.319, 7.538, 1.854], [2.957, 10.417, 12.866], [2.252, 9.601, 3.221], [9.64, 8.058, 13.485], [8.292, 11.277, 0.148], [4.897, 11.997, 12.237]], "Ge": [[1.989, 3.186, 1.08], [9.703, 5.948, 12.079], [0.903, 6.289, 3.502], [7.481, 10.725, 10.116], [11.664, 8.067, 1.338], [2.675, 11.341, 1.521], [6.124, 7.407, 11.632], [8.419, 1.801, 5.769], [8.066, 7.348, 8.397], [10.821, 12.215, 8.991], [7.04, 5.748, 4.992], [8.555, 4.289, 6.505]], "Si": [[3.508, 0.658, 9.647], [1.982, 5.961, 7.578], [5.275, 2.921, 3.539], [7.833, 7.277, 1.234], [10.604, 11.421, 0.753], [3.961, 13.113, 4.596]], "Te": [[4.852, 11.302, 6.143], [1.406, 13.162, 4.72], [10.923, 2.073, 4.661], [4.826, 2.796, 9.421], [10.515, 1.359, 8.728], [11.024, 10.076, 2.896], [4.37, 1.874, 1.382], [1.189, 7.605, 5.822], [8.554, 11.25, 7.821], [13.534, 2.953, 10.865], [0.606, 12.932, 2.03], [9.756, 4.136, 0.439], [1.407, 13.562, 8.426], [4.866, 9.864, 3.66], [1.5, 3.687, 3.773], [7.792, 2.913, 3.353], [12.108, 5.812, 2.55], [0.451, 8.72, 0.289], [5.738, 8.491, 0.379], [11.957, 12.107, 6.498], [3.86, 7.718, 10.35], [11.994, 10.751, 12.414], [8.312, 7.69, 3.69], [5.906, 7.656, 6.763], [11.619, 8.347, 8.951], [0.366, 1.426, 13.555], [4.773, 1.64, 5.638], [7.13, 0.724, 11.694], [6.078, 4.891, 12.295], [4.592, 5.283, 4.128], [8.179, 12.603, 3.814], [8.07, 4.835, 9.012], [1.368, 3.628, 7.06], [10.823, 5.566, 6.19]]}}, "run_times": ["a learned potential's quench at 0.5 K/ps in LAMMPS, 4 melts to a run, 4 runs (400 atoms): 4,292 to 7,811 s each on 4 vCPUs (AMD EPYC, Intel Xeon).", "a learned potential's quench of 6 small cells in LAMMPS (80 atoms): 217 s on 4 vCPUs (AMD EPYC).", "r²SCAN-D3 relaxation, 6 runs (79 to 81 atoms): 116 to 327 s each on 16 vCPUs (AMD EPYC, Intel Xeon).", "r²SCAN-D3 single point, 6 runs (79 to 81 atoms): 9 to 27 s each on 16 vCPUs (AMD EPYC, Intel Xeon).", "HSE06 single point, 6 runs (79 to 81 atoms): 25 to 77 s each on 16 vCPUs (AMD EPYC, Intel Xeon)."]}